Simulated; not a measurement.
{"material": "P6₃/mmc YSF(0001) on R-3m Bi₂Se₃(0001)", "family": "junctions of semiconductors and insulators", "design": {"substrate": "Bi2Se3", "film": "YSF", "fit": 1}, "method": "One abrupt interface between two stoichiometric slabs in vacuum, at 0 K, with the film strained to the substrate. Indices are on the axes of each space group's standard setting. Each crystal was relaxed beforehand in r²SCAN+rVV10 in VASP. The learned potential PET-MAD ranked its faces and endings, and with D3 chose the arrangement, and but for magnetic metals and some other magnets set the film's thinning and inner displacements and each slab's far face, which DFT holds as they are. r²SCAN+rVV10 in our DFT code (PAW, 480 eV, dipole correction) relaxed up to 6 Å on each side of the interface, and the same atoms of each slab alone, for up to three pairs of endings. The values are those of the pair with the highest work of separation less the cost of its two cuts, which is the potential's less what the bare slabs gain in DFT. Band edges are those of the unstrained bulk crystals in HSE06, plus any spin–orbit shift, lined up by the atoms' potentials in each slab's middle, and followed to the interface along any field there. The spin–orbit shifts of Bi₂Se₃ are HSE06's own, on that build. They're how far the whole zone's edges move, against the mean potential, when the coupling is turned on. The spin–orbit shifts of YSF are from r²SCAN in VASP. For YSF, VASP's first run ended with a residual of over 0.02 in its density, so the shifts are a second's, which left the kinetic energy's density unmixed.", "check_against_measurements": {"summary": "The valence offsets were compared with published measurements on 103 pairs, whatever face was measured, and the conduction offsets on 40, many of them derived from measured gaps. They were 0.91 and 0.93 eV off (root mean square). Half of the valence offsets were within 0.38 eV, but 19 missed by over 1 eV, and the worst by 3.9 eV. Sorted afterwards, those with a face that is said to be made neutral by a partly filled plane, or with a warning of a field, did no better than predicting no change, and those with a gap of over 6 eV were about 1.2 eV off. The work and the dipole are unchecked. About a fifth of the library was added after this comparison: most of its magnets, ordered alloys and semimetals, every crystal of over 24 atoms, and those with Pr, Nd or a noble gas.", "properties": {"valence offset": {"bar": "missed, with a mean error in a change of 0.92 eV, against a bar of 0.35 and 1.76 for predicting no change", "least_change_taken_as_resolved": "0.95 eV"}, "conduction offset": {"bar": "missed, with a mean error in a change of 0.70 eV, against a bar of 0.35 and 1.42 for predicting no change", "least_change_taken_as_resolved": "0.95 eV"}}}, "known_limit": "Our DFT code often warns that a k-mesh, which is shifted off Γ, lacks the crystal's symmetry. For 107 bulk crystals with that warning, the HSE06 gaps were within 0.1 eV of VASP's. Its effect on the slabs is untested.", "warnings": ["Nothing tests how far the two crystals would react in time, or whether this interface could be grown. Other faces, endings or oxygen contents can give very different values."], "caution": "Some of these results are doubtful; see the notes after them.", "substrate": {"formula": "Bi2Se3", "space_group": "R-3m", "lattice_lengths_A": [4.148, 4.148, 29.205], "face": "(0001)", "cells_in_the_ending": 1, "outer_planes_before_relaxing": "Se, Bi at 1.6 Å", "on_the_relaxed_bare_face": "each element's outermost atom lies at a depth of 0.0 Å for Se and 1.6 Å for Bi", "hse06_gap_eV": null, "r2scan_rvv10_gap_without_spin_orbit_coupling_eV": 0.57, "spin_orbit_coupling_included": true, "bare_ionisation_energy_eV": null, "bare_electron_affinity_eV": null}, "film": {"formula": "YSF", "space_group": "P6_3/mmc", "lattice_lengths_A": [4.027, 4.027, 16.708], "face": "(0001)", "cells_in_the_ending": 2, "outer_planes_before_relaxing": "YF₂, S₂ at 2.7 Å", "on_the_relaxed_bare_face": "each element's outermost atom lies at a depth of 0.0 Å for F, 1.0 Å for Y and 2.8 Å for S", "note": "The lattice lengths are the unstrained crystal's, and the bare levels the strained film's.", "hse06_gap_eV": 3.53, "r2scan_rvv10_gap_without_spin_orbit_coupling_eV": 2.94, "spin_orbit_coupling_included": true, "bare_ionisation_energy_eV": 7.24, "bare_electron_affinity_eV": 3.71}, "fit": "2 cells of YSF(0001) on 2 of Bi₂Se₃(0001), with [1-210] along [1-210], in 29.8 Å² and 66 atoms; the film is strained by +3.0% and +3.0% in the plane and −1.6% along its normal", "values": {"valence_offset_eV": null, "conduction_offset_eV": null, "work_of_separation_J_per_m2": 0.35, "shortest_distance_across_A": 3.09, "interface_dipole_eV": 0.63, "alignment": null}, "standard_errors": {}, "definitions": {"valence_offset_eV": "The film's valence edge less the substrate's.", "conduction_offset_eV": "The film's conduction edge less the substrate's.", "work_of_separation_J_per_m2": "The energy to part the interface into two relaxed slabs, with the film still strained.", "shortest_distance_across_A": "The shortest distance between an atom of the substrate and one of the film.", "interface_dipole_eV": "How far joining raises the film's levels against the substrate's, from where a common vacuum level puts them."}, "search": ["the learned potential PET-MAD, with D3's dispersion, relaxed 32 placings, and has a work of separation of 0.36 J/m² for this one", "Bi₂Se₃ ends, before relaxing and in one cell of its face, in Se, Bi at 1.6 Å", "YSF(0001) is made neutral by a partly filled outer plane, and ends, before relaxing and in 2 cells of its face, in YF₂, S₂ at 2.7 Å"], "other_endings": [], "bonding": "shortest distance across 3.09 Å (F–Se, the film's atom first); contacts within 1.17 times their covalent radii and 0.7 Å of both atoms' shortest: Y–Se 3.4 per nm² at 3.12 Å", "structure": {"cell_A": [[4.148, 0.0, 0.0], [0.0, 7.184, 0.0], [0.0, 0.0, 67.2]], "symbols": "Se Bi Se Bi Se Se Bi Se Bi Se Se Bi Se Bi Se Se Bi Se Bi Se Se Bi Se Bi Se Se Bi Se Bi Se F Y F S S Y Y S S Y F F Y F F S S Y Y S S Y F F Y F F S S Y Y S S Y F F", "substrate_atoms": 30, "positions_from_the_learned_potential_A": [[2.08, 3.6, 6.76], [2.08, 1.2, 8.3], [0.01, 2.4, 10.24], [4.15, 0.0, 12.16], [2.07, 1.2, 13.72], [4.15, 2.39, 16.46], [4.15, 0.0, 18.02], [2.07, 1.2, 19.96], [4.15, 2.39, 21.89], [0.0, 0.0, 23.45], [2.07, 1.2, 26.2], [4.15, 2.39, 27.76], [4.15, 0.01, 29.67], [2.06, 1.24, 31.64], [4.14, 2.42, 33.16], [0.01, 0.01, 6.76], [0.01, 4.8, 8.3], [2.08, 5.99, 10.24], [2.07, 3.59, 12.16], [0.0, 4.79, 13.72], [2.07, 5.99, 16.46], [2.07, 3.59, 18.02], [4.15, 4.79, 19.96], [2.07, 5.99, 21.89], [2.07, 3.59, 23.45], [4.15, 4.79, 26.2], [2.07, 5.99, 27.76], [2.07, 3.58, 29.69], [4.14, 4.74, 31.59], [2.06, 5.94, 33.11], [2.75, 4.97, 59.95], [0.72, 5.53, 59.4], [0.5, 0.01, 60.44], [0.0, 3.54, 57.33], [1.99, 6.91, 57.32], [4.09, 5.82, 55.76], [2.04, 2.24, 56.02], [2.02, 4.62, 54.51], [4.1, 1.03, 54.51], [2.02, 4.62, 51.78], [4.1, 5.82, 51.78], [4.1, 3.43, 51.78], [4.1, 1.03, 51.78], [2.02, 2.23, 51.78], [2.02, 7.02, 51.78], [2.02, 4.62, 49.05], [4.1, 1.03, 49.05], [4.1, 5.82, 47.67], [2.02, 2.23, 47.67], [4.1, 3.43, 46.29], [2.02, 7.02, 46.29], [4.1, 3.43, 43.56], [4.1, 5.82, 43.56], [2.02, 4.62, 43.56], [2.02, 7.02, 43.56], [2.02, 2.23, 43.56], [4.1, 1.03, 43.56], [4.11, 3.35, 40.8], [2.03, 7.1, 40.85], [4.11, 5.8, 39.56], [2.04, 2.25, 39.32], [2.04, 4.72, 38.07], [4.11, 0.9, 38.0], [2.05, 6.79, 36.11], [2.06, 1.44, 35.3], [4.12, 6.19, 35.59]], "relaxed_positions_A": [[2.08, 3.6, 6.76], [2.08, 1.2, 8.3], [0.01, 2.4, 10.24], [4.15, 0.0, 12.16], [2.07, 1.2, 13.72], [4.15, 2.39, 16.46], [4.15, 0.0, 18.02], [2.07, 1.2, 19.96], [4.15, 2.39, 21.89], [0.0, 0.0, 23.45], [2.07, 1.2, 26.2], [4.15, 2.39, 27.76], [4.14, 0.02, 29.68], [2.07, 1.25, 31.67], [4.14, 2.44, 33.19], [0.01, 0.01, 6.76], [0.01, 4.8, 8.3], [2.08, 5.99, 10.24], [2.07, 3.59, 12.16], [0.0, 4.79, 13.72], [2.07, 5.99, 16.46], [2.07, 3.59, 18.02], [4.15, 4.79, 19.96], [2.07, 5.99, 21.89], [2.07, 3.59, 23.45], [4.15, 4.79, 26.2], [2.07, 5.99, 27.76], [2.07, 3.58, 29.7], [4.14, 4.75, 31.59], [2.07, 5.95, 33.12], [2.77, 4.95, 59.94], [0.74, 5.51, 59.39], [0.52, -0.01, 60.43], [0.03, 3.52, 57.33], [2.01, 6.89, 57.32], [4.11, 5.8, 55.76], [2.06, 2.23, 56.01], [2.04, 4.61, 54.5], [4.12, 1.02, 54.5], [2.04, 4.61, 51.77], [4.12, 5.81, 51.77], [4.12, 3.41, 51.77], [4.12, 1.02, 51.77], [2.04, 2.21, 51.77], [2.04, 7.0, 51.77], [2.04, 4.61, 49.04], [4.12, 1.02, 49.04], [4.12, 5.81, 47.66], [2.04, 2.21, 47.66], [4.12, 3.41, 46.28], [2.04, 7.0, 46.28], [4.12, 3.41, 43.55], [4.12, 5.81, 43.55], [2.04, 4.61, 43.55], [2.04, 7.0, 43.55], [2.04, 2.21, 43.55], [4.12, 1.02, 43.55], [4.12, 3.33, 40.8], [2.05, 7.07, 40.85], [4.12, 5.78, 39.56], [2.05, 2.23, 39.34], [2.05, 4.7, 38.08], [4.12, 0.88, 37.98], [2.06, 6.75, 36.13], [2.06, 1.35, 35.22], [4.14, 6.16, 35.61]], "largest_force_eV_per_A": 0.013}, "notes_on_the_results": {"warnings": ["Over the whole zone, and with spin–orbit coupling, HSE06 leaves Bi₂Se₃ next to no gap, so it has no band edges to line up.", "In the slab of YSF, the elements' potentials have shifted from the bulk's by amounts that differ by 0.54 eV, and their mean places its edges.", "YSF's bare levels, and so the dipole, are those of its partly filled plane, and may be far from a real surface's. So may the line-up, where the crystals hardly bond.", "The joined cell has rearranged, moving an atom of Y in YSF by 2.6 Å, and another search could end elsewhere.", "Alone, the slab of YSF has rearranged, moving an atom of Y by 2.6 Å, much as in the joined cell. Its bare levels are that slab's, and the work is measured against it."], "why_null": "Values of hse06_gap_eV, bare_ionisation_energy_eV, bare_electron_affinity_eV, valence_offset_eV, conduction_offset_eV and alignment that aren't known to be sound are left out."}, "run_times": ["structure search with the learned potential PET-MAD and D3 (66 atoms): 141 s on 16 vCPUs (AMD EPYC).", "r²SCAN+rVV10 potentials and edges of a bulk crystal in our DFT code, 2 runs (5 to 12 atoms): 7 to 10 s each on 16 vCPUs (AMD EPYC, Intel Xeon).", "HSE06 band edges of a bulk crystal in our DFT code, 2 runs (5 to 12 atoms): 9 s each on 16 vCPUs (AMD EPYC).", "r²SCAN+rVV10 relaxation of a slab in our DFT code, 3 runs (30 to 66 atoms): 27 to 218 s each on 16 vCPUs (AMD EPYC, Intel Xeon).", "r²SCAN+rVV10 single point of a slab in our DFT code, 3 runs (30 to 66 atoms): 26 to 260 s each on 16 vCPUs (AMD EPYC, Intel Xeon).", "HSE06 band edges of Bi₂Se₃, at listed points and over the zone, in our DFT code (5 atoms): 15 s on 16 vCPUs (AMD EPYC).", "HSE06 band edges of Bi₂Se₃ over the zone, without and with spin–orbit coupling, each started from r²SCAN, in our DFT code (5 atoms): 351 s on 16 vCPUs (Intel Xeon).", "HSE06 band edges of YSF, at listed points and over the zone, in our DFT code (12 atoms): 10 s on 16 vCPUs (AMD EPYC)."]}